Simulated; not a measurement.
{"formula": "YWGe3", "space_group": "P6_3/mmc", "property": "core-level binding energy in X-ray photoemission", "of": {"line": "Ge 3d5/2"}, "method": {"name": "HSE06 without the valence electrons' spin–orbit coupling, with a core electron lifted to the Fermi level on one atom in a supercell of 40 atoms, and the valence electrons relaxed (ΔSCF)", "program": "dft", "known_error": "In our tests without moments, this calculation in HSE06 put 15 measured lines of elements past Ti too low by 0.4 to 2.8 eV, so only differences between one element's crystals should be set against measurements."}, "notes": ["The energies are the calculation's own, with no measured line to set their scale. In the supercell, the DFT code's search for a lower state of the electrons was off. Satellites, vibrations and surfaces are left out."], "structure": {"cell": {"a": 6.229, "c": 5.626}, "sites": [["Y", "2c", "1/3", "2/3", 0.25], ["W", "2a", 0, 0, 0], ["Ge", "6h", 0.7997, 0.5994, 0.25]], "relaxed_in": "r²SCAN", "starting_structure": "a guess, made by putting other elements into a known structure and scaling its cell"}, "values": {"binding_energy_from_the_fermi_level_eV": 29.26, "counted_from": "the Fermi level"}, "ground_state": {"method": "r²SCAN", "program": "dft", "energy_above_hull_meV_per_atom": 181, "magnetic_order": "none"}, "notes_on_the_results": {"notes": ["The same calculation in plain r²SCAN gives 30.02 eV. Part of that difference is the core's own, and alike in all of the element's crystals."]}, "run_times": {"this_property": ["HSE06 single point (10 atoms, 128 k-points): 54 s on 16 vCPUs (Intel Xeon).", "HSE06 ΔSCF core-level binding energy from a ground state and a spin-polarised core-hole run (40 atoms, 32 k-points): 24 min on 32 vCPUs (Intel Xeon).", "r²SCAN single point (10 atoms, 128 k-points): 11 s on 4 vCPUs (Intel Xeon).", "r²SCAN ΔSCF core-level binding energy from a ground state and a spin-polarised core-hole run (40 atoms, 32 k-points): 2.8 min on 16 vCPUs (Intel Xeon).", "Together these used 14 vCPU-hours."]}}